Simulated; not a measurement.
{"series": "Wet etching by HF with HCl, with 3 further water molecules: Si(OSiH₃)₂R–OSiH₃", "what_changes": "the group R on the centre", "about": "These values are gathered from the members' own records, and the series may have further members that aren't given here. A pair of members is compared in the methods that have both. The methods disagree on it if two put it in opposite orders, each by more than any stated margin, and it's otherwise too close to tell if one is within that margin. Signs are counted likewise. A percentage is null where the mean size is within the margin. Agreement between methods doesn't show that they're right.", "quantities": [{"quantity": "the free-energy barrier at 25 °C, in kJ/mol, as the largest rise from the separate reactants, their complex or an intermediate", "methods_and_checks": ["Each cluster is a free molecule, whose name gives the bond that breaks after a dash, or as atoms 1 and 2 of its SMILES, and one step's rate isn't a film's etch rate. The functionals' values are def2-TZVPD single points by PySCF 2.15.1, in SMD water unless another continuum is named, on B3LYP-D4's structures, which a learned potential proposed, and with B3LYP-D4's vibrations. Any CCSD(T) is Psi4 1.11's DLPNO, with MP2's correction to the basis limit and ωB97M-V's solvation. The separate reactants are the cluster alone, and the etchant with its waters, each at 1 mol/L but for water, which is pure. Every method's barrier is along the path whose top is the lowest found by ωB97M-V, though it may start from a minimum beside that path, and every method's highest free energy is on that same path, which needn't be the lowest by the other methods. These calculations missed their check against measurements. ωB97M-V's barriers are 13 kJ/mol (17%) off on average for molecules in water, and order 49 of 53 clearly different pairs rightly, but its differences are about as far off as the measured ones are large. Against films' etch rates it's 27 kJ/mol (30%) off for Si, Ge and their compounds, and 44 (54%) too low for metals' oxides. It orders only 24 of 35 clear pairs of films rightly, and wrongly makes nitride faster than silica in dilute HF, and Ge slower than Si in H₂O₂.", "The etchant's parts start together, and the cost of bringing them together from a dilute bath is left out."], "members": [{"member": "Si(OSiH₃)₂(OH)–OSiH₃", "note": "Associative. Its zero leaves out the coming together of Cl⁻, H₃O⁺ and HF from a dilute bath, whose free energy is +45 kJ/mol by ωB97M-V at 1 mol/L, from three waters round each.", "ωB97M-V": 62.7, "PBE0-D3(BJ)": 72.5, "r²SCAN-D4": 61.6, "LC-ωPBE-D3(BJ)": 68.0, "ωB97M-V in C-PCM": 68.8}, {"member": "Si(OSiH₃)₂F–OSiH₃", "note": "Associative. Its zero leaves out the coming together of Cl⁻, H₃O⁺ and HF from a dilute bath, whose free energy is +45 kJ/mol by ωB97M-V at 1 mol/L, from three waters round each.", "ωB97M-V": 60.0, "PBE0-D3(BJ)": 68.1, "r²SCAN-D4": 61.7, "LC-ωPBE-D3(BJ)": 65.3, "ωB97M-V in C-PCM": 74.6}, {"member": "Si(OSiH₃)₂(CH₃)–OSiH₃", "note": "Associative. Its zero leaves out the coming together of Cl⁻, H₃O⁺ and HF from a dilute bath, whose free energy is +45 kJ/mol by ωB97M-V at 1 mol/L, from three waters round each.", "ωB97M-V": 75.4, "PBE0-D3(BJ)": 85.5, "r²SCAN-D4": 76.2, "LC-ωPBE-D3(BJ)": 81.5, "ωB97M-V in C-PCM": 84.2}], "agreement": {"margin": 4.0, "all methods": {"on_each_member's_sign": {"agree": 3, "disagree": 0}, "on_each_pair's_order": {"agree": 2, "disagree": 1}}, "PBE0-D3(BJ) against ωB97M-V": {"on_each_member's_sign": {"agree": 3, "disagree": 0}, "on_each_pair's_order": {"agree": 2, "disagree": 0, "too_close_to_tell": 1}, "mean_difference": 9.33, "mean_absolute_difference_as_percent_of_the_mean_size": 14.1, "mean_absolute_difference_in_changes_between_members_as_percent_of_their_mean_size": 13.0}, "r²SCAN-D4 against ωB97M-V": {"on_each_member's_sign": {"agree": 3, "disagree": 0}, "on_each_pair's_order": {"agree": 2, "disagree": 0, "too_close_to_tell": 1}, "mean_difference": 0.467, "mean_absolute_difference_as_percent_of_the_mean_size": 1.8, "mean_absolute_difference_in_changes_between_members_as_percent_of_their_mean_size": 18.2}, "LC-ωPBE-D3(BJ) against ωB97M-V": {"on_each_member's_sign": {"agree": 3, "disagree": 0}, "on_each_pair's_order": {"agree": 2, "disagree": 0, "too_close_to_tell": 1}, "mean_difference": 5.57, "mean_absolute_difference_as_percent_of_the_mean_size": 8.4, "mean_absolute_difference_in_changes_between_members_as_percent_of_their_mean_size": 5.2}, "ωB97M-V in C-PCM against ωB97M-V": {"on_each_member's_sign": {"agree": 3, "disagree": 0}, "on_each_pair's_order": {"agree": 2, "disagree": 0, "too_close_to_tell": 1}, "mean_difference": 9.83, "mean_absolute_difference_as_percent_of_the_mean_size": 14.9, "mean_absolute_difference_in_changes_between_members_as_percent_of_their_mean_size": 55.2}}}, {"quantity": "the path's highest free energy above the separate reactants at 25 °C, in kJ/mol", "methods_and_checks": ["Each cluster is a free molecule, whose name gives the bond that breaks after a dash, or as atoms 1 and 2 of its SMILES, and one step's rate isn't a film's etch rate. The functionals' values are def2-TZVPD single points by PySCF 2.15.1, in SMD water unless another continuum is named, on B3LYP-D4's structures, which a learned potential proposed, and with B3LYP-D4's vibrations. Any CCSD(T) is Psi4 1.11's DLPNO, with MP2's correction to the basis limit and ωB97M-V's solvation. The separate reactants are the cluster alone, and the etchant with its waters, each at 1 mol/L but for water, which is pure. Every method's barrier is along the path whose top is the lowest found by ωB97M-V, though it may start from a minimum beside that path, and every method's highest free energy is on that same path, which needn't be the lowest by the other methods. These calculations missed their check against measurements. ωB97M-V's barriers are 13 kJ/mol (17%) off on average for molecules in water, and order 49 of 53 clearly different pairs rightly, but its differences are about as far off as the measured ones are large. Against films' etch rates it's 27 kJ/mol (30%) off for Si, Ge and their compounds, and 44 (54%) too low for metals' oxides. It orders only 24 of 35 clear pairs of films rightly, and wrongly makes nitride faster than silica in dilute HF, and Ge slower than Si in H₂O₂.", "The etchant's parts start together, and the cost of bringing them together from a dilute bath is left out."], "members": [{"member": "Si(OSiH₃)₂(OH)–OSiH₃", "ωB97M-V": 62.7, "PBE0-D3(BJ)": 72.5, "r²SCAN-D4": 61.6, "LC-ωPBE-D3(BJ)": 68.0, "ωB97M-V in C-PCM": 68.8}, {"member": "Si(OSiH₃)₂F–OSiH₃", "ωB97M-V": 60.0, "PBE0-D3(BJ)": 68.1, "r²SCAN-D4": 61.7, "LC-ωPBE-D3(BJ)": 65.3, "ωB97M-V in C-PCM": 74.6}, {"member": "Si(OSiH₃)₂(CH₃)–OSiH₃", "ωB97M-V": 75.4, "PBE0-D3(BJ)": 85.5, "r²SCAN-D4": 76.2, "LC-ωPBE-D3(BJ)": 81.5, "ωB97M-V in C-PCM": 84.2}], "agreement": {"margin": 4.0, "all methods": {"on_each_member's_sign": {"agree": 3, "disagree": 0}, "on_each_pair's_order": {"agree": 2, "disagree": 1}}, "PBE0-D3(BJ) against ωB97M-V": {"on_each_member's_sign": {"agree": 3, "disagree": 0}, "on_each_pair's_order": {"agree": 2, "disagree": 0, "too_close_to_tell": 1}, "mean_difference": 9.33, "mean_absolute_difference_as_percent_of_the_mean_size": 14.1, "mean_absolute_difference_in_changes_between_members_as_percent_of_their_mean_size": 13.0}, "r²SCAN-D4 against ωB97M-V": {"on_each_member's_sign": {"agree": 3, "disagree": 0}, "on_each_pair's_order": {"agree": 2, "disagree": 0, "too_close_to_tell": 1}, "mean_difference": 0.467, "mean_absolute_difference_as_percent_of_the_mean_size": 1.8, "mean_absolute_difference_in_changes_between_members_as_percent_of_their_mean_size": 18.2}, "LC-ωPBE-D3(BJ) against ωB97M-V": {"on_each_member's_sign": {"agree": 3, "disagree": 0}, "on_each_pair's_order": {"agree": 2, "disagree": 0, "too_close_to_tell": 1}, "mean_difference": 5.57, "mean_absolute_difference_as_percent_of_the_mean_size": 8.4, "mean_absolute_difference_in_changes_between_members_as_percent_of_their_mean_size": 5.2}, "ωB97M-V in C-PCM against ωB97M-V": {"on_each_member's_sign": {"agree": 3, "disagree": 0}, "on_each_pair's_order": {"agree": 2, "disagree": 0, "too_close_to_tell": 1}, "mean_difference": 9.83, "mean_absolute_difference_as_percent_of_the_mean_size": 14.9, "mean_absolute_difference_in_changes_between_members_as_percent_of_their_mean_size": 55.2}}}]}